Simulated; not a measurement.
{"series": "Reactions with SiHCl3 in the gas: silylation, by its H–SiCl3, at a precursor's C2H5", "what_changes": "the precursor, which may be a fragment of one or the product of its earlier exchanges, and may never have been made", "about": "These values are gathered from the members' own records, and the series may have further members that aren't given here. A pair of members is compared in the methods that have both. The methods disagree on it if two put it in opposite orders, each by more than any stated margin, and it's otherwise too close to tell if one is within that margin. Signs are counted likewise. A percentage is null where the mean size is within the margin. Agreement between methods doesn't show that they're right.", "quantities": [{"quantity": "the reaction's enthalpy at 298 K, in kJ/mol", "methods_and_checks": ["Single points in def2-TZVPD in PySCF, on ωB97X-D3(BJ) structures (or in a few cases ωB97X-V's) that the learned potential OrbMol-v2 proposed, with harmonic thermal terms. Each is one reaction of free molecules in the gas, which was listed by rule, and the pair may react faster in another way. Against measurements on small molecules, ωB97M-V missed three of our five marks. Its reaction enthalpies are off by 7 kJ/mol on average (8%) in 27 cases with no transition metal, which passed, and by 20 (24%) in 14 with one, which missed. Its 16 rates of abstraction are off threefold on average, which passed. Its 12 other rates are off twentyfold, and their changes between like cases by 106%, which missed. The worst are its only two of transition metals: Ti(NMe2)4 with NH3 is ten million times too slow, for no known reason, and Fe(CO)4 with H2, which changes spin, 20,000 times too fast. Its 20 activation energies are off by 7 kJ/mol (42%), which missed. In that order CCSD(T), which lacks that Ti case, is off by 6%, 16%, elevenfold, eightfold and 21%. Four more cases have no calculated rate. Nearly all the rates are of silanes and germanes, and none is of Mo, W, Ru, Rh or Ir, nor of an exchange between centres, a silylation, an addition to an oxo or a transfer of O."], "members": [{"member": "Ru(C2H5)Cp(CO)2 + SiHCl3 → Ru(SiCl3)Cp(CO)2 + C2H6 (Cp is cyclopentadienyl, C5H5)", "note": "Its own record has doubts.", "ωB97M-V": -166.4, "PW6B95-D3(BJ)": -165.6, "PBE0-D3(BJ)": -167.7, "r²SCAN-D4": -155.0}, {"member": "Zn(C2H5)2 + SiHCl3 → Zn(SiCl3)(C2H5) + C2H6", "ωB97M-V": -57.2, "PW6B95-D3(BJ)": -64.7, "PBE0-D3(BJ)": -65.4, "r²SCAN-D4": -58.4}], "agreement": {"margin": 4.0, "all methods": {"on_each_member's_sign": {"agree": 2, "disagree": 0}, "on_each_pair's_order": {"agree": 1, "disagree": 0}}, "PW6B95-D3(BJ) against ωB97M-V": {"on_each_member's_sign": {"agree": 2, "disagree": 0}, "on_each_pair's_order": {"agree": 1, "disagree": 0}, "mean_difference": -3.35, "mean_absolute_difference_as_percent_of_the_mean_size": 3.7, "mean_absolute_difference_in_changes_between_members_as_percent_of_their_mean_size": 7.6}, "PBE0-D3(BJ) against ωB97M-V": {"on_each_member's_sign": {"agree": 2, "disagree": 0}, "on_each_pair's_order": {"agree": 1, "disagree": 0}, "mean_difference": -4.75, "mean_absolute_difference_as_percent_of_the_mean_size": 4.2, "mean_absolute_difference_in_changes_between_members_as_percent_of_their_mean_size": 6.3}, "r²SCAN-D4 against ωB97M-V": {"on_each_member's_sign": {"agree": 2, "disagree": 0}, "on_each_pair's_order": {"agree": 1, "disagree": 0}, "mean_difference": 5.1, "mean_absolute_difference_as_percent_of_the_mean_size": 5.6, "mean_absolute_difference_in_changes_between_members_as_percent_of_their_mean_size": 11.5}}}, {"quantity": "the enthalpy of the fastest path's highest saddle over the free reactants at 298 K, in kJ/mol", "methods_and_checks": ["Single points in def2-TZVPD in PySCF, on ωB97X-D3(BJ) structures (or in a few cases ωB97X-V's) that the learned potential OrbMol-v2 proposed, with harmonic thermal terms. Each is one reaction of free molecules in the gas, which was listed by rule, and the pair may react faster in another way. Against measurements on small molecules, ωB97M-V missed three of our five marks. Its reaction enthalpies are off by 7 kJ/mol on average (8%) in 27 cases with no transition metal, which passed, and by 20 (24%) in 14 with one, which missed. Its 16 rates of abstraction are off threefold on average, which passed. Its 12 other rates are off twentyfold, and their changes between like cases by 106%, which missed. The worst are its only two of transition metals: Ti(NMe2)4 with NH3 is ten million times too slow, for no known reason, and Fe(CO)4 with H2, which changes spin, 20,000 times too fast. Its 20 activation energies are off by 7 kJ/mol (42%), which missed. In that order CCSD(T), which lacks that Ti case, is off by 6%, 16%, elevenfold, eightfold and 21%. Four more cases have no calculated rate. Nearly all the rates are of silanes and germanes, and none is of Mo, W, Ru, Rh or Ir, nor of an exchange between centres, a silylation, an addition to an oxo or a transfer of O."], "members": [{"member": "Ru(C2H5)Cp(CO)2 + SiHCl3 → Ru(SiCl3)Cp(CO)2 + C2H6 (Cp is cyclopentadienyl, C5H5)", "note": "Its own record has doubts.", "ωB97M-V": 143.2, "PW6B95-D3(BJ)": 145.0, "PBE0-D3(BJ)": 136.9, "r²SCAN-D4": 140.0}, {"member": "Zn(C2H5)2 + SiHCl3 → Zn(SiCl3)(C2H5) + C2H6", "ωB97M-V": 142.9, "PW6B95-D3(BJ)": 130.3, "PBE0-D3(BJ)": 119.6, "r²SCAN-D4": 118.6}], "agreement": {"margin": 4.0, "all methods": {"on_each_member's_sign": {"agree": 2, "disagree": 0}, "on_each_pair's_order": {"agree": 0, "disagree": 0, "too_close_to_tell": 1}}, "PW6B95-D3(BJ) against ωB97M-V": {"on_each_member's_sign": {"agree": 2, "disagree": 0}, "on_each_pair's_order": {"agree": 0, "disagree": 0, "too_close_to_tell": 1}, "mean_difference": -5.4, "mean_absolute_difference_as_percent_of_the_mean_size": 5.0, "mean_absolute_difference_in_changes_between_members_as_percent_of_their_mean_size": null}, "PBE0-D3(BJ) against ωB97M-V": {"on_each_member's_sign": {"agree": 2, "disagree": 0}, "on_each_pair's_order": {"agree": 0, "disagree": 0, "too_close_to_tell": 1}, "mean_difference": -14.8, "mean_absolute_difference_as_percent_of_the_mean_size": 10.3, "mean_absolute_difference_in_changes_between_members_as_percent_of_their_mean_size": null}, "r²SCAN-D4 against ωB97M-V": {"on_each_member's_sign": {"agree": 2, "disagree": 0}, "on_each_pair's_order": {"agree": 0, "disagree": 0, "too_close_to_tell": 1}, "mean_difference": -13.8, "mean_absolute_difference_as_percent_of_the_mean_size": 9.6, "mean_absolute_difference_in_changes_between_members_as_percent_of_their_mean_size": null}}}]}